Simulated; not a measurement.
{"formula": "Fr2LiCmBr6", "space_group": "Fm-3m", "property": "effective masses", "method": {"name": "r²SCAN+rVV10 without spin–orbit coupling or phonons, as the bare bands' conductivity masses, averaged over each edge's carriers at 300 K", "program": "The DFT code and BoltzTraP2 26.3.1", "known_error": "We have no test on magnets or on bands as narrow as its electrons', whose masses depend strongly on the functional, and whose real carriers often hop as small polarons."}, "notes": ["The distance to the next band is the least at one k-point, among the states within 0.1 eV of the edge.", "A density-of-states mass is that of one band with both spins which would hold as many carriers.", "Spin–orbit coupling splits a degenerate valence top, and in our tests on nine cubic crystals made the holes' density-of-states mass 1.8 times lighter.", "The moments are held in their order, which a real crystal may have lost at 300 K. Another order, even of nearly the same energy, can halve or double a heavy mass.", "Values are capped at 50 mₑ. A heavier mass is only rough, and the interpolation's noise can make it far too light.", "In reality an actinide's 5f bands are much changed by spin–orbit coupling and by correlation, which are left out, so the figures for any edge that is made of them are only a rough guide.", "The remaining notes are on the crystal's structure and ground state.", "Nearly all the compounds of Cm and Fr from which the hull is built are copies of like elements' compounds, so a missing competing phase is likelier than usual.", "The gap of a halide in r²SCAN+rVV10 is typically 25 to 35% too narrow, by our tests.", "With spin–orbit coupling a gap in r²SCAN+rVV10 is usually too narrow, so it needn't be nearer the real one than the gap without.", "r²SCAN+rVV10 can choose the wrong magnetic order, or give one to a crystal that really has none."], "caution": "Some of these results are doubtful; see the notes after them.", "values": {"electron_mass_mₑ": "over 50", "electron_density_of_states_mass_mₑ": 18, "effective_density_of_conduction_states_at_300_K_per_cm3": 1.9e+21, "conduction_bottom_at": "Γ", "distance_to_the_next_conduction_band_of_its_spin_eV": 0.12, "distance_to_the_conduction_bottom_of_the_other_spin_eV": 0.96, "hole_mass_mₑ": 1.8, "hole_density_of_states_mass_mₑ": 5.2, "effective_density_of_valence_states_at_300_K_per_cm3": 3e+20, "valence_top_at": "Γ", "distance_to_the_next_valence_band_of_its_spin_eV": 0.0, "distance_to_the_valence_top_of_the_other_spin_eV": 0.14}, "structure": {"cell": {"a": 11.114}, "sites": [["Fr", "8c", 0.25, 0.25, 0.25], ["Li", "4a", 0, 0, 0], ["Cm", "4b", 0.5, 0.5, 0.5], ["Br", "24e", 0.2449, 0, 0]], "relaxed_in": "r²SCAN+rVV10", "starting_structure": "a guess, made by putting other elements into another crystal's structure, with its cell estimated from like compounds, by learned potentials and a fit to DFT's volumes"}, "ground_state": {"method": "r²SCAN+rVV10", "program": "dft", "energy_above_hull_meV_per_atom": 0, "magnetic_order": "ferromagnetic", "kind_of_order_is_decided_in_this_method": false}, "notes_on_the_results": {"notes": ["Electrons, whose edge lies at Γ: 770 mₑ in all directions. Their density-of-states mass, that of one band with both spins which would hold as many carriers as all their valleys do, is 17.7 mₑ. At the edge's own wavevector, the next band of its spin lies 0.15 eV higher. Among the states within 0.1 eV of the edge, that vertical distance falls to about 0.12 eV. The other spin's edge lies about 0.96 eV higher.", "Three bands of one spin meet at the valence top, to within 5 meV.", "HSE06 puts a band edge in another valley, so the masses may differ from these.", "HSE06 puts the conduction bottom in the other spin, so the electrons' masses may differ from these.", "The remaining notes are on the crystal's structure and ground state.", "The magnetic order is undecided, since the lowest states are too close to rank with confidence. The spins lie 7.9 Å or more apart and hardly couple, so they would be paramagnetic at all but the lowest temperatures.", "The gap depends on the order: in r²SCAN+rVV10 and on the same k-points, another state, with opposed spins and no net moment, has a gap that is 0.06 eV wider."]}, "run_times": {"this_property": ["r²SCAN+rVV10 single point with band energies, 6 runs (10 atoms, 128 k-points, spin-polarised): from 17 s (bands at 16 k-points) to 87 s (bands at 320 k-points) on 16 vCPUs, summing to 3.9 min.", "r²SCAN+rVV10 single point with band energies (10 atoms, 128 k-points, bands at 1 k-point, spin-polarised): 60 s on 4 vCPUs (Intel Xeon).", "BoltzTraP2, band interpolation and Boltzmann transport (10 atoms, 19 bands, 345 irreducible k-points): 16 s on 4 vCPUs (Intel Xeon).", "Together these used 67 vCPU-minutes."]}}